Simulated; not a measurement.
{"formula": "UB12H12", "space_group": "P31c", "property": "orbital make-up of the electronic states", "method": {"name": "r²SCAN, with Löwdin's projections of the states", "program": "our DFT code", "known_error": "In our tests on 61 crystals, our DFT code and VASP agreed within 0.05 eV on a centre and 1 point on a share nine times in ten, but another choice of orbitals often changes a share by 10 to 60% of itself, and typically moves a centre by 0.1 eV, or by 0.3 for an early metal's d and 0.7 for a metal's p."}, "notes": ["Our DFT code projects the states on free atoms' orbitals, made orthogonal by Löwdin's method, and our own script averages over energy, so counts and shares are approximate.", "A shell's centre is the mean energy of the middle 80% of its filled states, over all its element's atoms, and its marks are the means around their 10% and 90% points. Its count includes its share of the bonds, so a formally empty shell has one too.", "Energies are from the valence-band top, and states are counted down to −12 eV, or −17 for U 6d and B 2p. A shell may have gaps between its marks, so its centre is a mean and needn't be a level. Weight in a distant band can pull a mark far out, and the centre too.", "In reality the 5f states of U are much changed by spin–orbit coupling and by correlation, which are left out, so their figures are only a rough guide.", "The shares of the highest filled and the lowest empty state are means over any states that are degenerate with them. Those within 0.3 eV can differ, since a flatter band nearby can outweigh that state.", "The rest of the states lies in shells that aren't named, such as most elements' outer s, or in no orbital, as between the atoms. Most metals' empty p shells aren't projected on, so their neighbours' counts and shares take in part of that weight.", "The d shell of U is wide enough to take in part of the neighbours' states, so its weight in the filled states can be too high.", "The remaining notes are on the crystal's structure and ground state.", "A partly filled 5f shell has several states in r²SCAN, and a calculation can end in one that is up to 0.1 eV per atom above the lowest, with another gap and another ranking of the magnetic orders.", "The ground state's moments on uranium are the spins alone, without the orbital moments that spin–orbit coupling brings. The real moments on uranium, and their order, may be quite different, or they may vanish.", "r²SCAN puts the filled 5f levels of uranium too high and the empty ones too low, so the real gap may be much wider than r²SCAN's.", "With spin–orbit coupling a gap in r²SCAN is usually too narrow, so it needn't be nearer the real one than the gap without.", "r²SCAN can choose the wrong magnetic order, or give one to a crystal that really has none."], "values": {"filled_shells": {"U 6d": {"electrons_per_atom": 1.2, "centre_eV": -7.9, "lower_mark_eV": -11.4, "upper_mark_eV": -5.3}, "U 5f": {"electrons_per_atom": 3.8, "centre_eV": -0.17, "lower_mark_eV": -1.0, "upper_mark_eV": -0.1}, "B 2p": {"electrons_per_atom": 2.3, "centre_eV": -7.44, "lower_mark_eV": -12.3, "upper_mark_eV": -5.4}, "H 1s": {"electrons_per_atom": 0.9, "centre_eV": -7.66, "lower_mark_eV": -10.5, "upper_mark_eV": -5.6}}, "shares_within_0.3_eV_of_the_valence_band_top_percent": {"U 5f": 91, "B 2p": 4, "H 1s": 1, "U 6d": 1, "the rest": 2}, "shares_within_0.3_eV_of_the_conduction_band_bottom_percent": {"U 6d": 43, "B 2p": 40, "U 5f": 5, "H 1s": 4, "the rest": 8}, "shares_of_the_highest_filled_state_percent": {"U 5f": 94, "B 2p": 3, "H 1s": 1, "the rest": 2}, "shares_of_the_lowest_empty_state_percent": {"U 6d": 48, "B 2p": 35, "H 1s": 5, "U 5f": 3, "the rest": 9}}, "structure": {"cell": {"a": 6.894, "c": 11.209}, "sites": [["U", "2b", "1/3", "2/3", -0.0037], ["B", "6c", 0.0668, 0.468, 0.3406], ["B", "6c", 0.1322, 0.7329, 0.3976], ["B", "6c", 0.1686, 0.5421, 0.4874], ["B", "6c", 0.211, 0.7096, 0.2495], ["H", "6c", 0.0097, 0.7881, 0.9217], ["H", "6c", 0.0538, 0.4517, 0.5732], ["H", "6c", 0.1238, 0.7415, 0.1642], ["H", "6c", 0.1229, 0.4518, 0.8155]], "relaxed_in": "r²SCAN", "starting_structure": "a guess, made by putting other elements into another crystal's structure, and relaxing or resizing it with learned potentials"}, "ground_state": {"method": "r²SCAN", "program": "our DFT code", "energy_above_hull_meV_per_atom": 0, "magnetic_order": "antiferromagnetic"}, "run_times": {"this_property": ["Our DFT code, r²SCAN single point with density of states (50 atoms, 75 k-points, 500-point k-mesh for the density of states, spin-polarised): 2.1 min on 16 vCPUs (AMD EPYC)."]}}